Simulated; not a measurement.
{"material": "P2₁3 FeSi(100) on Pm-3m Mg₃NF₃(100)", "family": "junctions of semiconductors and insulators", "design": {"substrate": "Mg3NF3", "film": "FeSi", "fit": 1}, "method": "One abrupt interface between two stoichiometric slabs in vacuum, at 0 K, with the film strained to the substrate. Indices are on the axes of each space group's standard setting. Each crystal was relaxed beforehand in r²SCAN+rVV10 in VASP. The learned potential PET-MAD ranked its faces and endings, and with D3 chose the arrangement, and but for magnetic metals and some other magnets set the film's thinning and inner displacements and each slab's far face, which DFT holds as they are. r²SCAN+rVV10 in our DFT code (PAW, 480 eV, dipole correction) relaxed up to 6 Å on each side of the interface, and the same atoms of each slab alone, for up to three pairs of endings. The values are those of the pair with the highest work of separation less the cost of its two cuts, which is the potential's less what the bare slabs gain in DFT. Band edges are those of the unstrained bulk crystals in HSE06, plus any spin–orbit shift from r²SCAN in VASP, lined up by the atoms' potentials in each slab's middle, and followed to the interface along any field there.", "check_against_measurements": {"summary": "The valence offsets were compared with published measurements on 103 pairs, whatever face was measured, and the conduction offsets on 40, many of them derived from measured gaps. They were 0.91 and 0.93 eV off (root mean square). Half of the valence offsets were within 0.38 eV, but 19 missed by over 1 eV, and the worst by 3.9 eV. Sorted afterwards, those with a face that is said to be made neutral by a partly filled plane, or with a warning of a field, did no better than predicting no change, and those with a gap of over 6 eV were about 1.2 eV off. The work and the dipole are unchecked. About a fifth of the library was added after this comparison: most of its magnets, ordered alloys and semimetals, every crystal of over 24 atoms, and those with Pr, Nd or a noble gas.", "properties": {"valence offset": {"bar": "missed, with a mean error in a change of 0.92 eV, against a bar of 0.35 and 1.76 for predicting no change", "least_change_taken_as_resolved": "0.95 eV"}, "conduction offset": {"bar": "missed, with a mean error in a change of 0.70 eV, against a bar of 0.35 and 1.42 for predicting no change", "least_change_taken_as_resolved": "0.95 eV"}}}, "warnings": ["FeSi is taken to have no magnetic order, and so has no spin here, whether or not r²SCAN would give it a moment.", "Nothing tests how far the two crystals would react in time, or whether this interface could be grown. Other faces, endings or oxygen contents can give very different values."], "caution": "Some of these results are doubtful; see the notes after them.", "substrate": {"formula": "Mg3NF3", "space_group": "Pm-3m", "lattice_lengths_A": [4.181, 4.181, 4.181], "face": "(100)", "cells_in_the_ending": 1, "outer_planes_before_relaxing": "Mg₂NF, MgF₂ at 2.1 Å", "on_the_relaxed_bare_face": "each element's outermost atom lies at a depth of 0.0 Å for F, 0.2 Å for Mg and 0.2 Å for N", "hse06_gap_eV": 5.48, "r2scan_rvv10_gap_without_spin_orbit_coupling_eV": 4.52, "spin_orbit_coupling_included": false, "bare_ionisation_energy_eV": 6.04, "bare_electron_affinity_eV": 0.56}, "film": {"formula": "FeSi", "space_group": "P2_13", "lattice_lengths_A": [4.399, 4.399, 4.399], "face": "(100)", "cells_in_the_ending": 1, "outer_planes_before_relaxing": "FeSi, FeSi at 0.9 Å, FeSi at 2.2 Å", "on_the_relaxed_bare_face": "each element's outermost atom lies at a depth of 0.0 Å for Si and 0.1 Å for Fe", "note": "The lattice lengths are the unstrained crystal's, and the bare levels the strained film's.", "hse06_gap_eV": 1.46, "r2scan_rvv10_gap_without_spin_orbit_coupling_eV": 0.33, "spin_orbit_coupling_included": false, "bare_ionisation_energy_eV": 5.3, "bare_electron_affinity_eV": 3.85}, "fit": "1 cell of FeSi(100) on 1 of Mg₃NF₃(100), with [001] along [010], in 17.5 Å² and 79 atoms; the film is strained by −4.9% and −4.9% in the plane and +4.8% along its normal", "values": {"valence_offset_eV": 2.48, "conduction_offset_eV": -1.55, "work_of_separation_J_per_m2": 2.19, "shortest_distance_across_A": 1.99, "interface_dipole_eV": 1.74, "alignment": "straddling (type I), with the lower conduction edge in FeSi and the higher valence edge in FeSi"}, "standard_errors": {}, "definitions": {"valence_offset_eV": "The film's valence edge less the substrate's.", "conduction_offset_eV": "The film's conduction edge less the substrate's.", "work_of_separation_J_per_m2": "The energy to part the interface into two relaxed slabs, with the film still strained.", "shortest_distance_across_A": "The shortest distance between an atom of the substrate and one of the film.", "interface_dipole_eV": "How far joining raises the film's levels against the substrate's, from where a common vacuum level puts them."}, "search": ["the learned potential PET-MAD, with D3's dispersion, relaxed 32 placings of 2 pairs of endings, and has a work of separation of 2.62 J/m² for this one", "Mg₃NF₃ ends, before relaxing and in one cell of its face, in Mg₂NF, MgF₂ at 2.1 Å", "FeSi ends, before relaxing and in one cell of its face, in FeSi, FeSi at 0.9 Å, FeSi at 2.2 Å", "FeSi is chiral, and the search may have laid it in either hand"], "other_endings": ["in the same DFT with Mg₃NF₃ ending in MgF₂, Mg₂NF at 2.1 Å, which ranks 1.21 J/m² behind: valence offset +1.49 eV, conduction offset −2.54 eV, dipole +1.47 eV and work of separation 0.98 J/m², with a bare ionisation energy of 5.31 eV for Mg₃NF₃ and Fe–F nearest across (its joined cell's furthest atom, of F, moved 0.13 Å; less sure, for next to no gap in the joined cell and states deep in a bare slab's gap)"], "bonding": "shortest distance across 1.99 Å (Fe–N, the film's atom first); contacts within 1.17 times their covalent radii and 0.7 Å of both atoms' shortest: Fe–N 5.7 per nm² at 1.99 Å, Si–Mg 5.7 per nm² at 2.70 Å", "structure": {"cell_A": [[4.181, 0.0, 0.0], [0.0, 4.181, 0.0], [0.0, 0.0, 60.48]], "symbols": "Mg F F Mg Mg N F Mg F F Mg Mg N F Mg F F Mg Mg N F Mg F F Mg Mg N F Mg F F Mg Mg N F Fe Si Si Fe Fe Si Si Fe Fe Si Si Fe Fe Si Si Fe Fe Si Si Fe Fe Si Si Fe Fe Si Si Fe Fe Si Si Fe Fe Si Si Fe Fe Si Si Fe Fe Si Si Fe", "substrate_atoms": 35, "positions_from_the_learned_potential_A": [[2.09, 2.09, 7.8], [2.08, 4.18, 7.73], [4.18, 2.09, 7.74], [4.18, 2.09, 9.83], [2.09, 4.18, 9.83], [2.09, 2.09, 9.86], [4.18, 4.18, 9.87], [2.09, 2.09, 11.95], [2.09, 4.18, 11.95], [4.18, 2.09, 11.95], [0.0, 2.09, 14.04], [2.09, 0.0, 14.04], [2.09, 2.09, 14.04], [0.0, 0.0, 14.04], [2.09, 2.09, 16.13], [2.09, 0.0, 16.13], [0.0, 2.09, 16.13], [0.0, 2.09, 18.23], [2.09, 0.0, 18.23], [2.09, 2.09, 18.23], [0.0, 0.0, 18.23], [2.09, 2.09, 20.32], [2.09, 0.0, 20.32], [0.0, 2.09, 20.32], [0.0, 2.09, 22.41], [2.09, 0.0, 22.41], [2.09, 2.09, 22.41], [0.0, 0.0, 22.42], [2.1, 2.09, 24.49], [2.09, 0.0, 24.51], [0.0, 2.1, 24.52], [4.18, 2.1, 26.64], [2.04, 0.01, 26.6], [2.08, 2.09, 26.61], [0.01, 0.01, 26.36], [1.08, 4.14, 52.7], [0.23, 2.03, 52.75], [3.17, 4.03, 52.0], [2.3, 1.98, 51.74], [0.18, 1.11, 50.52], [1.05, 3.27, 50.46], [2.33, 1.17, 49.6], [3.19, 3.19, 49.5], [1.09, 4.11, 48.25], [0.23, 1.95, 48.13], [3.13, 4.04, 47.34], [2.27, 2.02, 47.21], [0.17, 1.09, 45.96], [1.04, 3.25, 45.83], [2.32, 1.16, 45.03], [3.19, 3.18, 44.9], [1.1, 4.11, 43.65], [0.23, 1.95, 43.52], [3.13, 4.04, 42.73], [2.27, 2.02, 42.6], [0.17, 1.09, 41.34], [1.04, 3.25, 41.22], [2.32, 1.16, 40.42], [3.19, 3.18, 40.29], [1.1, 4.11, 39.04], [0.23, 1.95, 38.91], [3.13, 4.04, 38.11], [2.27, 2.02, 37.99], [0.17, 1.09, 36.73], [1.04, 3.25, 36.61], [2.32, 1.16, 35.81], [3.19, 3.18, 35.68], [1.1, 4.11, 34.43], [0.23, 1.95, 34.3], [3.13, 4.04, 33.51], [2.27, 2.02, 33.4], [0.18, 1.09, 32.14], [1.04, 3.25, 32.0], [2.32, 1.17, 31.22], [3.19, 3.18, 31.11], [1.05, 4.15, 29.86], [0.2, 2.02, 29.52], [3.13, 4.17, 29.03], [2.27, 2.12, 28.56]], "relaxed_positions_A": [[2.09, 2.09, 7.8], [2.08, 4.18, 7.73], [4.18, 2.09, 7.74], [4.18, 2.09, 9.83], [2.09, 4.18, 9.83], [2.09, 2.09, 9.86], [4.18, 4.18, 9.87], [2.09, 2.09, 11.95], [2.09, 4.18, 11.95], [4.18, 2.09, 11.95], [0.0, 2.09, 14.04], [2.09, 0.0, 14.04], [2.09, 2.09, 14.04], [0.0, 0.0, 14.04], [2.09, 2.09, 16.13], [2.09, 0.0, 16.13], [0.0, 2.09, 16.13], [0.0, 2.09, 18.23], [2.09, 0.0, 18.23], [2.09, 2.09, 18.23], [0.0, 0.0, 18.23], [2.09, 2.09, 20.32], [2.09, 0.0, 20.32], [0.0, 2.09, 20.32], [0.0, 2.09, 22.42], [2.09, 0.0, 22.41], [2.09, 2.09, 22.41], [0.0, 0.0, 22.41], [2.1, 2.09, 24.51], [2.09, 0.0, 24.51], [0.0, 2.1, 24.52], [4.18, 2.11, 26.66], [2.05, 0.0, 26.61], [2.08, 2.09, 26.62], [0.01, 0.01, 26.38], [1.06, 4.15, 52.73], [0.2, 2.04, 52.78], [3.14, 4.04, 52.03], [2.28, 1.99, 51.77], [0.16, 1.12, 50.55], [1.02, 3.28, 50.49], [2.3, 1.18, 49.63], [3.17, 3.2, 49.53], [1.07, 4.12, 48.28], [0.21, 1.96, 48.16], [3.11, 4.05, 47.37], [2.24, 2.03, 47.24], [0.15, 1.1, 45.99], [1.02, 3.26, 45.86], [2.29, 1.17, 45.06], [3.16, 3.19, 44.93], [1.07, 4.12, 43.68], [0.21, 1.96, 43.55], [3.11, 4.05, 42.75], [2.24, 2.03, 42.63], [0.15, 1.1, 41.37], [1.02, 3.26, 41.25], [2.29, 1.17, 40.45], [3.16, 3.19, 40.32], [1.07, 4.12, 39.07], [0.21, 1.96, 38.94], [3.11, 4.05, 38.14], [2.24, 2.03, 38.02], [0.15, 1.1, 36.76], [1.02, 3.26, 36.64], [2.29, 1.17, 35.84], [3.16, 3.19, 35.71], [1.07, 4.12, 34.46], [0.21, 1.96, 34.33], [3.1, 4.05, 33.53], [2.25, 2.03, 33.43], [0.16, 1.1, 32.19], [1.03, 3.26, 32.05], [2.3, 1.16, 31.25], [3.17, 3.17, 31.16], [1.01, 4.15, 29.92], [0.19, 2.01, 29.61], [3.11, 4.16, 29.1], [2.25, 2.11, 28.6]], "largest_force_eV_per_A": 0.007}, "notes_on_the_results": {"warnings": ["Alone, the slab of FeSi has states deep in its gap, as a face that isn't fully reconstructed does. Its bare levels, the dipole and the work may therefore be far from a real surface's, and so may the line-up where the crystals hardly bond.", "The joined cell has next to no gap in r²SCAN, so the offsets depend on how the states there are filled."]}, "run_times": ["structure search with the learned potential PET-MAD and D3 (79 atoms): 153 s on 16 vCPUs (AMD EPYC).", "r²SCAN+rVV10 potentials and edges of a bulk crystal in our DFT code, 2 runs (7 to 8 atoms): 6 to 17 s each on 16 vCPUs (AMD EPYC, Intel Xeon).", "HSE06 band edges of a bulk crystal in our DFT code, 2 runs (7 to 8 atoms): 4 to 10 s each on 16 vCPUs (AMD EPYC, Intel Xeon).", "r²SCAN+rVV10 relaxation of a slab in our DFT code, 5 runs (35 to 79 atoms): 25 to 308 s each on 16 vCPUs (AMD EPYC, Intel Xeon).", "r²SCAN+rVV10 single point of a slab in our DFT code, 5 runs (35 to 79 atoms): 19 to 172 s each on 16 vCPUs (AMD EPYC, Intel Xeon)."]}